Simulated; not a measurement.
{"formula": "Fr2SiTe3", "space_group": "C2/m", "property": "relaxed structure and formation energy", "method": {"name": "r²SCAN+rVV10", "program": "dft", "known_error": "On compounds with a large volume per atom in our tests, it missed measured formation enthalpies by 0.06 eV per atom and volumes by 1.7% on average."}, "notes": ["The values with spin–orbit coupling rest on a further run, with no atom moved. All the others leave it out.", "The hull is built from a list of measured and predicted phases of these elements, in the same method. Most of those were relaxed by a learned potential and then loosely by DFT, which in a few left the potential's cell as it was.", "A label such as Fr1 counts that element's sites, in the structure's order.", "Our list of phases has no other structure of this formula, so none was compared.", "Nearly all the compounds of Fr from which the hull is built are copies of like elements' compounds, so a missing competing phase is likelier than usual.", "Francium has no stable isotope, so this crystal is radioactive.", "The gap in r²SCAN+rVV10 is typically 20 to 30% too narrow, by our tests."], "values": {"formation_energy_eV_per_atom": -0.804, "energy_above_hull_meV_per_atom": 0, "band_gap_eV": 1.36, "gap_is_direct": false, "least_direct_gap_eV": 1.48, "density_g_per_cm3": 5.25, "volume_Å3_per_atom": 45.16, "magnetic_order": "none", "formation_energy_with_spin_orbit_eV_per_atom": -0.802, "band_gap_with_spin_orbit_eV": 1.35, "least_direct_gap_with_spin_orbit_eV": 1.38, "dimensions_of_bonding": 3, "is_polar": false, "nearest_neighbours_Å": {"Si–Te": 2.46, "Fr–Te": 3.81}, "neighbours": {"Fr1": "7 Te at 3.81 to 4.01 Å", "Fr2": "7 Te at 3.83 to 4.28 Å [2 more Te at 4.73 Å]", "Si": "4 Te (2 at 2.46 and 2 at 2.60 Å) [SiTe₄ tetrahedron, angles 93 to 115°]", "Te1": "2 Si at 2.60 Å (87° apart) and 4 Fr (2 at 4.01 and 2 at 4.28 Å)", "Te2": "1 Si at 2.46 Å and 5 Fr at 3.81 to 4.00 Å", "Te3": "1 Si at 2.46 Å and 5 Fr at 3.83 to 4.07 Å"}, "shortest_distances_of_other_pairs_Å": {"Si–Si": 3.57}, "lowest_mixture_of_other_formulas": [{"formula": "Fr4Si2Te7", "space_group": "C2/c", "share_of_atoms": 0.722, "formation_energy_eV_per_atom": -0.756, "structure_is_by_analogy": true}, {"formula": "Fr3SiTe3", "space_group": "C2/m", "share_of_atoms": 0.259, "formation_energy_eV_per_atom": -0.96, "structure_is_by_analogy": true}, {"formula": "Si", "share_of_atoms": 0.018}], "energy_above_that_mixture_meV_per_atom": -9}, "structure": {"cell": {"a": 14.841, "b": 7.911, "c": 10.896, "beta": 122.09}, "sites": [["Fr", "4i", 0.0895, 0, 0.3627], ["Fr", "4i", 0.2955, 0, 0.173], ["Si", "4i", 0.3875, 0, 0.8188], ["Te", "4g", 0, 0.2618, 0], ["Te", "4i", 0.2055, 0, 0.7705], ["Te", "4i", 0.3997, 0, 0.6022]], "relaxed_in": "r²SCAN+rVV10", "before_relaxation": {"source": "a guess, made by putting other elements into another crystal's structure, with its cell estimated from like compounds, by learned potentials and a fit to DFT's volumes", "space_group": "C2/m", "cell": {"a": 15.533, "b": 7.949, "c": 11.285, "beta": 124.95}, "sites": [["Fr", "4i", 0.0843, 0, 0.3662], ["Fr", "4i", 0.3018, 0, 0.1777], ["Si", "4i", 0.3854, 0, 0.8196], ["Te", "4g", 0, 0.2545, 0], ["Te", "4i", 0.2069, 0, 0.7728], ["Te", "4i", 0.3898, 0, 0.6014]]}}, "notes_on_the_results": {"notes": ["DFT reaches this structure both by itself and after a learned potential has taken the relaxation's first steps. No distortion of lower symmetry was looked for, except any that an order of spins or orbitals brings, so the crystal may be unstable against one.", "Through its 4 Te, Si shares an edge with 1 Si. That count leaves out Fr.", "The formation energy is relative to bcc Fr (a calculated form, as the solid has never been made), diamond Si and trigonal Te.", "The relaxed crystal is itself among the listed phases, one built by analogy with a form of Cs₂SiS₃.", "No moments survive from a start with parallel spins.", "The band gap is indirect, from Γ to the zone-boundary point k = (1, 0, −0.5). The least direct gap lies at a point near k = (0.67, 0, −0.25). Here k is in the reciprocal axes of the conventional cell."]}, "run_times": {"relaxation_and_ground_state": ["The learned potential PET-MAD, first guess at the structure, which DFT may not use (12 atoms): 5 s on 4 vCPUs (AMD EPYC).", "r²SCAN+rVV10 single point, 3 runs (12 atoms): from 55 s (16 k-points) to 2.1 min (18 k-points, spin-polarised) on 4 vCPUs (Intel Xeon), summing to 5.1 min.", "r²SCAN+rVV10 relaxation, 4 runs (12 atoms): from 53 s (72 k-points, 2 steps) to 3.5 min (18 k-points, 10 steps) on 16 vCPUs, summing to 7.2 min.", "r²SCAN+rVV10 single point with band energies, 2 runs (12 atoms, 18 k-points): 23 s (bands at 22 k-points) and 34 s (bands at 61 k-points) on 16 vCPUs (Intel Xeon).", "r²SCAN+rVV10 single point with band energies (12 atoms, 18 k-points, bands at 10 k-points): 66 s on 4 vCPUs (Intel Xeon).", "r²SCAN+rVV10+SOC single point with band energies (12 atoms, 16 k-points, bands at 11 k-points): 90 s on 16 vCPUs (Intel Xeon).", "Together these used 3.0 vCPU-hours."]}}